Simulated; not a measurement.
{"formula": "CsAgCmSe3", "space_group": "Cmcm", "property": "orbital make-up of the electronic states", "method": {"name": "r²SCAN+rVV10, with Löwdin's projections of the states", "program": "our DFT code", "known_error": "In our tests on 61 crystals, our DFT code and VASP agreed within 0.05 eV on a centre and 1 point on a share nine times in ten, but another choice of orbitals often changes a share by 10 to 60% of itself, and typically moves a centre by 0.1 eV, or by 0.3 for an early metal's d and 0.7 for a metal's p."}, "notes": ["Our DFT code projects the states on free atoms' orbitals, made orthogonal by Löwdin's method, and our own script averages over energy, so counts and shares are approximate.", "A shell's centre is the mean energy of the middle 80% of its filled states, over all its element's atoms, and its marks are the means around their 10% and 90% points. Its count includes its share of the bonds, so a formally empty shell has one too.", "Energies are from the Fermi level, and states are counted down to −12 eV, or −17 for Cs 5p, Cm 6d and Se 4p. A shell may have gaps between its marks, so its centre is a mean and needn't be a level. Weight in a distant band can pull a mark far out, and the centre too.", "In reality the 5f states of Cm are much changed by spin–orbit coupling and by correlation, which are left out, so their figures are only a rough guide.", "Densities of states are of both spins, and are converged to about 5%, except beside narrow peaks and in dips. Those at the Fermi level are averaged over about 0.1 eV, so beside a steep edge they take in its tail.", "The empty d shell of Cs isn't projected on, though those of Ca, Sr and Ba are. So the other atoms' figures take in part of that weight, and can read up to about a fifth higher than they would beside one of those three.", "The rest of the states lies in shells that aren't named, such as most elements' outer s, or in no orbital, as between the atoms. Most metals' empty p shells aren't projected on, so their neighbours' counts and shares take in part of that weight.", "The d shell of Cm is wide enough to take in part of the neighbours' states, so its weight in the filled states and at the Fermi level can be too high.", "These states are calculated without spin–orbit coupling, which would split Cs 5p and Se 4p.", "The remaining notes are on the crystal's structure and ground state.", "Nearly all the compounds of Cm from which the hull is built are copies of like elements' compounds, so a missing competing phase is likelier than usual."], "caution": "The crystal's structure or ground state is in some doubt; see the notes after the results.", "structure": {"cell": {"a": 4.232, "b": 15.514, "c": 11.038}, "sites": [["Cs", "4c", 0, 0.2577, 0.25], ["Ag", "4c", 0, 0.547, 0.25], ["Cm", "4a", 0, 0, 0], ["Se", "4c", 0, 0.9452, 0.25], ["Se", "8f", 0, 0.3758, 0.5427]], "relaxed_in": "r²SCAN+rVV10", "starting_structure": "a guess, made by putting other elements into another crystal's structure, with its cell estimated from like compounds, by learned potentials and a fit to DFT's volumes"}, "values": {"filled_shells": {"Cs 5p": {"electrons_per_atom": 6.0, "centre_eV": -7.89, "lower_mark_eV": -8.2, "upper_mark_eV": -7.6}, "Ag 4d": {"electrons_per_atom": 9.7, "centre_eV": -3.8, "lower_mark_eV": -4.4, "upper_mark_eV": -1.7}, "Cm 6d": {"electrons_per_atom": 2.1, "centre_eV": null, "lower_mark_eV": null, "upper_mark_eV": -0.9}, "Cm 5f": {"electrons_per_atom": 7.1, "centre_eV": -2.55, "lower_mark_eV": -2.8, "upper_mark_eV": -1.9}, "Se 4p": {"electrons_per_atom": 4.7, "centre_eV": -1.79, "lower_mark_eV": -4.0, "upper_mark_eV": -0.4}}, "states_at_the_fermi_level_per_eV_per_atom": 0.57, "mean_states_per_eV_per_atom_in_ranges_from_the_fermi_level": {"−1.5 to 0 eV": 0.94, "−0.3 to 0 eV": 0.7, "0 to 0.3 eV": 0.39, "0 to 1.5 eV": 0.11}, "shares_at_the_fermi_level_percent": {"Se 4p": 76, "Ag 4d": 12, "Cm 5f": 5, "Cm 6d": 3, "the rest": 4}, "states_at_the_fermi_level_per_eV_per_atom_of_its_element": {"Ag 4d": 0.4, "Cm 6d": 0.097, "Cm 5f": 0.18, "Se 4p": 0.87}}, "ground_state": {"method": "r²SCAN+rVV10", "program": "our DFT code", "energy_above_hull_meV_per_atom": 58, "magnetic_order": "ferromagnetic", "kind_of_order_is_decided_in_this_method": false}, "notes_on_the_results": {"notes": ["Part of Cm 6d lies far down, among the s bands, which pull its lower mark down to −12.0 eV, and can pull its centre too, which comes out at −3.34 eV, so neither is given as a value.", "Within 1.5 eV of the Fermi level the density of states, per eV and atom and averaged over about 0.1 eV, is highest (1.21) at −0.45 eV. Within 1.5 eV of the Fermi level it is lowest (0.000) at the upper end of that range.", "The remaining notes are on the crystal's structure and ground state.", "The magnetic order is undecided, since the lowest states are too close to rank with confidence.", "r²SCAN+rVV10 can choose the wrong magnetic order in a metal."]}, "run_times": {"this_property": ["Our DFT code, r²SCAN+rVV10 single point with density of states (12 atoms, 324 k-points, 1,536-point k-mesh for the density of states, spin-polarised): 5.4 min on 16 vCPUs (Intel Xeon)."]}}